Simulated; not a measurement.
{"reaction": "Cu(dmap)2 + H → Cu(CH3N(CH3)CHCH(CH3)O)(dmap) + H2", "what": "Abstraction in the gas: H takes H from C.", "abbreviations": {"dmap": "1-dimethylamino-2-propoxide, C5H12NO"}, "about": "One reaction of two uncharged molecules in the gas. The first is a precursor for atomic layer or chemical vapour deposition, a fragment of one or the product of its earlier exchanges, and the other a co-reactant, etchant, by-product or radical that it may meet. Such reactions run where doses overlap, and are only analogues of those on a surface. The reaction was listed by rule, so the same pair may react faster in another way, and its molecules may never have been made. Each is taken as a monomer, though some, such as BH3 and many of Al's, dimerise. Formulas show which atoms are joined, and no multiple bonds.", "method": {"program": "PySCF 2.15.1, in Gaussian basis sets with density fitting. Elements beyond Kr have scalar-relativistic core potentials, and lighter ones no relativity.", "search": "The learned potential OrbMol-v2 searched each molecule's shapes, conformers and spins. It sought the path from random guesses with the bonds half made, and by drawing the free molecules together, and followed each saddle down on both sides. Isomers of one complex are taken to interconvert freely.", "structures": "The lowest few forms of each molecule and the lowest path's saddles were relaxed in ωB97X-D3(BJ), in def2-TZVP with def2-SVP on C and H. So were that path's intermediates, and the reactants' complex and the deepest one where the potential binds them by over 34 kJ/mol, in one whole spin. That functional also gave the harmonic vibrations (by finite differences), the dipoles, the Mayer bond orders and the Hirshfeld charges, whose free atoms are spherical, spin-restricted Hartree–Fock ones.", "energies": "Single points on those structures in def2-TZVPD, with no counterpoise correction. ωB97M-V is the main method, and each molecule has the spin that is lowest in it. Open shells are unrestricted, and so is a singlet saddle, pair's complex or molecule with a partly filled d shell, where ωB97X-D3(BJ) finds that lower. Those states were tested for stability only in that functional, from which the others start. The d⁰ molecules of Cr, Ru and Os were tested too, unless a doubt says otherwise, but are taken as open shells only where all four functionals prefer that by 8 kJ/mol or more, since exact exchange favours it. Other singlet molecules are restricted and untested. r²SCAN has no exact exchange, and usually puts barriers too low. Spin–orbit coupling is left out, but for the levels of free O, OH and halogen atoms, which are from separate first-order PBE0 runs in our DFT code.", "thermal_terms": "Ideal gases at 1 bar, of rigid rotors with unscaled harmonic vibrations, each in one conformer. The entropy of modes under about 100 cm⁻¹ is damped by Grimme's formula. All the methods share these terms.", "rates": "Transition-state theory from the free reactants over each saddle, with Eckart's tunnelling. That is in series with their meeting, as hard spheres 5 Å across, and with the products' parting, by detailed balance with such a meeting (or for a single product, with its falling apart at kT/h). They're forward rates, in the limit of high pressure, with any complex in a steady state. An error of 10 kJ/mol changes one eightfold at 300 °C. The shared entropies' error can be tenfold too, and isn't in the spread."}, "known_errors": ["Against measurements on small molecules, ωB97M-V missed three of our five marks. Its reaction enthalpies are off by 7 kJ/mol on average (8%) in 27 cases with no transition metal, which passed, and by 20 (24%) in 14 with one, which missed. Its 16 rates of abstraction are off threefold on average, which passed. Its 12 other rates are off twentyfold, and their changes between like cases by 106%, which missed. The worst are its only two of transition metals: Ti(NMe2)4 with NH3 is ten million times too slow, for no known reason, and Fe(CO)4 with H2, which changes spin, 20,000 times too fast. Its 20 activation energies are off by 7 kJ/mol (42%), which missed. In that order CCSD(T), which lacks that Ti case, is off by 6%, 16%, elevenfold, eightfold and 21%. Four more cases have no calculated rate. Nearly all the rates are of silanes and germanes, and none is of Mo, W, Ru, Rh or Ir, nor of an exchange between centres, a silylation, an addition to an oxo or a transfer of O.", "In 47 random cases with a rate, most of them small, a separate search from other random starts gave one over ten times higher in 1 (2%), by 300,000 times, and over ten times lower in 2.", "DFT refines only the potential's lowest saddle for a stage, unless that fails. "], "molecules": {"Cu(dmap)2": {"spin": "doublet", "reacting_bonds": ["C–H 1.10 Å, order 0.90"], "charges_e": ["Cu +0.57", "C -0.04"], "dipole_D": 0.18, "symmetry_number": 2}, "H": {"spin": "doublet", "dipole_D": 0.0, "symmetry_number": 1}, "Cu(CH3N(CH3)CHCH(CH3)O)(dmap)": {"spin": "singlet", "charges_e": ["Cu +0.47"], "dipole_D": 1.17, "symmetry_number": 1}, "H2": {"spin": "singlet", "reacting_bonds": ["H–H 0.76 Å, order 1.00"], "dipole_D": 0.0, "symmetry_number": 2}}, "reaction_enthalpy_at_298_K_kJ_mol": {"ωB97M-V": -71.5, "PW6B95-D3(BJ)": -89.0, "PBE0-D3(BJ)": -77.0, "r²SCAN-D4": -121.0, "range": "49.5 kJ/mol, 55% of their mean size", "signs": "agree"}, "of_which_zero_point_kJ_mol": -9.0, "reaction_entropy_at_298_K_J_mol_K": 29.6, "ωB97M-V_reaction_free_energy_at_1_bar_kJ_mol": {"100 °C": -82.3, "200 °C": -84.8, "300 °C": -87.4, "400 °C": -89.9}, "paths": [{"whole_spin": "singlet", "tries": 104, "path": "The lowest found. A lower one may exist.", "stages": [{"imaginary_mode_cm-1": "567i", "enthalpy_over_the_free_reactants_at_298_K_kJ_mol": {"ωB97M-V": 27.9, "PW6B95-D3(BJ)": 5.2, "PBE0-D3(BJ)": 8.4, "r²SCAN-D4": -26.0, "range": "53.9 kJ/mol, 319% of their mean size", "signs": "differ"}, "of_which_zero_point_kJ_mol": -3.4, "entropy_at_298_K_J_mol_K": -83.1, "parting": ["C–H 1.72 Å, order 0.24"], "forming": ["H–H 0.86 Å, order 0.50"], "other_bonds_between_the_two": ["Cu–H 1.74 Å, order 0.33"], "charge_on_the_first_reactants_atoms_e": 0.02, "structure_Å": "Cu 0.00 0.00 0.00; C 0.20 0.84 -3.35; H 0.81 1.02 -4.26; H 0.43 1.62 -2.61; H -0.86 0.93 -3.62; C 0.43 -0.55 -2.74; H 0.23 -1.30 -3.55; O -0.37 -0.80 -1.67; C 1.92 -0.78 -2.53; H 2.06 0.50 -1.38; H 2.61 -0.26 -3.21; N 2.45 -1.84 -1.95; C 1.71 -2.74 -1.06; H 2.03 -2.56 -0.02; H 0.64 -2.53 -1.15; H 1.95 -3.78 -1.34; C 3.90 -2.00 -1.91; H 4.37 -1.41 -2.71; H 4.28 -1.64 -0.93; H 4.16 -3.06 -2.03; C 0.05 1.25 3.86; H -0.33 2.25 3.57; H 1.11 1.37 4.12; H -0.49 0.91 4.76; C -0.10 0.28 2.69; H 0.28 -0.71 3.05; O 0.63 0.72 1.60; C -1.59 0.11 2.35; H -2.00 1.11 2.13; H -2.16 -0.32 3.20; N -1.76 -0.71 1.14; C -1.56 -2.13 1.37; H -0.57 -2.30 1.83; H -2.33 -2.55 2.05; H -1.60 -2.67 0.41; C -3.03 -0.47 0.46; H -3.90 -0.79 1.07; H -3.13 0.61 0.24; H -3.04 -1.01 -0.50; H 1.49 0.52 -0.73"}], "lowest_complexes_found": [{"what": "the reactants' complex", "enthalpy_over_the_free_reactants_at_298_K_kJ_mol": {"ωB97M-V": -63.4, "PW6B95-D3(BJ)": -67.5, "PBE0-D3(BJ)": -61.7, "r²SCAN-D4": -100.2, "range": "38.5 kJ/mol, 53% of their mean size", "signs": "agree"}, "entropy_at_298_K_J_mol_K": -108.5, "parting": ["C–H 1.10 Å, order 0.91"], "forming": ["H–H 2.07 Å, order 0.00"], "other_bonds_between_the_two": ["Cu–H 1.42 Å, order 0.78"], "charge_on_the_first_reactants_atoms_e": 0.05}]}], "rates": {"°C": [100, 200, 300, 400], "log10_rate_constant_cm3_per_molecule_and_s": {"ωB97M-V": [-14.7, -13.8, -13.2, -12.8], "PW6B95-D3(BJ)": [-11.5, -11.3, -11.2, -11.1], "PBE0-D3(BJ)": [-11.9, -11.7, -11.5, -11.3], "r²SCAN-D4": [-8.7, -8.7, -8.8, -8.9], "range": [6.0, 5.1, 4.4, 3.9]}, "ωB97M-V_log10_chance_per_collision": [-6.0, -5.2, -4.7, -4.3], "ωB97M-V_limited_at_300_°C_by": "a saddle", "ωB97M-V_tunnelling_factor_at_the_highest_saddle": [1.2, 1.1, 1.1, 1.1]}, "run_times": ["search over shapes, conformers and spins, with the learned potential OrbMol-v2, 2 runs (38 to 39 atoms): 197 to 213 s each on 16 vCPUs (AMD EPYC, Intel Xeon).", "ωB97X-D3(BJ) relaxations and vibrations, and single points in four functionals, in PySCF (39 atoms): 6,426 s on 32 vCPUs (AMD EPYC).", "ωB97X-D3(BJ) relaxations and vibrations, and single points in four functionals, in PySCF, 2 runs (1 to 2 atoms): 3 to 8 s each on 4 vCPUs (AMD EPYC).", "ωB97X-D3(BJ) relaxations and vibrations, and single points in four functionals, in PySCF (38 atoms): 14,505 s on 16 vCPUs (AMD EPYC).", "search over shapes, conformers and spins, with the learned potential OrbMol-v2 (2 atoms): 12 s on 4 vCPUs (Intel Xeon).", "search for a reaction's path, with the learned potential OrbMol-v2 (40 atoms): 3,494 s on 16 vCPUs (AMD EPYC).", "ωB97X-D3(BJ) saddle search and vibrations, and single points in four functionals, in PySCF (40 atoms): 6,110 s on 32 vCPUs (Intel Xeon).", "ωB97X-D3(BJ) relaxation of a complex, its vibrations, and single points in four functionals, in PySCF (40 atoms): 4,945 s on 32 vCPUs (AMD EPYC)."]}